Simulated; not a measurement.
{"property": "how strain changes a point defect's energies", "host": "silicon", "formula": "Si", "defect": "As on a site of Si paired with N on a site of Si", "symbol": "As_Si–N_Si", "method": "Plane-wave PAW DFT, in a supercell of 256 sites with one k-point away from Γ, Gaussian smearing of 0.01 eV and no symmetry, at 0 K and without vibrations, dispersion or spin–orbit coupling. Each charge starts from its own lowest site, structure and spin, which a search of many sites, rebonded shapes and random moves had found in r²SCAN and HSE06, without strain and with an older build. HSE06 relaxed the atoms to 0.005 eV/Å without strain, and to 0.01 at each strain of the series. DD-r²SCAN and r²SCAN each moved the atoms again, without strain. Each method has its own lattice and elastic constants, and its cutoff's middle is 510 eV in HSE06, 570 eV in DD-r²SCAN and 570 eV in r²SCAN. DD-r²SCAN is a dielectric-dependent global hybrid on r²SCAN, whose 8.5% of exact exchange is the inverse of r²SCAN's optical permittivity. G₀W₀ gives only the slope of the host's gap, on r²SCAN's orbitals and lattice and among 6×6×6 k-points, and warned that its gap or screening isn't converged. Each relaxed cell was searched for lower electronic states. A strained one starts from the unstrained structure and magnetic order, so another form may come lower under strain. Dipoles come from the stress less the perfect supercell's, averaged over the defect's own symmetry.", "known_error": "Against measurements, and as a share of their mean size, HSE06 missed the volumes of 12 dopants in Si, Ge, GaAs and diamond by 20% on average, the pressure shifts of 16 levels in Si, Ge, GaAs and InP by 19%, and the traceless dipoles of 6 defects in Si and diamond by 26%, with every clear sign right. Most of those levels' shifts are largely the band's own. No other host was checked, and so no oxide or nitride.", "definitions": "Strain and stress are positive in tension. The conventional cell's a lies along x and its b in the plane of x and y, and tensors are listed as xx, yy, zz, yz, xz and xy. The elastic dipole is minus the formation energy's slope in the strain, with the atoms' chemical potentials fixed. The relaxation volume is that energy's slope in the pressure, where 1 Å³ is 6.24 meV/GPa. It's the crystal's change of volume at a fixed number of sites. An atom's listed neighbours are only its nearest, and may leave out bonds that are over about a tenth longer. Under biaxial strain the crystal is a film on the named plane with a free face, and under uniaxial stress a bar along the named direction with free sides, both by linear elasticity. Slopes are for the printed orientation under each equivalent plane or direction. The series takes at each sign the one that lowers the energy most, as if the defect could turn.", "notes": [], "host_crystal": {"space_group": "Fd-3m", "a_b_c_Å": {"HSE06": [5.439, 5.439, 5.439], "DD-r²SCAN": [5.438, 5.438, 5.438], "r²SCAN": [5.444, 5.444, 5.444]}, "volume_per_atom_Å3": {"HSE06": 20.11, "DD-r²SCAN": 20.1, "r²SCAN": 20.17}, "bulk_modulus_GPa": {"HSE06": 98, "DD-r²SCAN": 99, "r²SCAN": 97}, "elastic_constants_in_HSE06_GPa": {"C11": 169, "C12": 63, "C44": 81}, "band_gap_eV": {"HSE06": 1.14, "DD-r²SCAN": 1.13, "r²SCAN": 0.77}, "gap_under_pressure_meV_per_GPa": {"HSE06": -17.8, "DD-r²SCAN": -17.0, "r²SCAN": -17.7, "G₀W₀": -15.4}}, "states": [{"charge": 0, "net_spin_μB": 0, "structure_in_HSE06": {"point_group_within_0.04_Å": "3m", "in_words": "One N has 3 Si at 1.82 Å, and lies 0.76 Å from a site of Si, which in the perfect crystal has 4 neighbours at a mean 2.35 Å. One As has 3 Si at 2.38 Å, and lies on a site of Si, which in the perfect crystal has 4 neighbours at a mean 2.35 Å. The host's other largest moves are Si by 0.41 Å, Si by 0.41 Å and Si by 0.41 Å.", "nearest_atoms_Å": ["As -0.89 0.89 0.89", "N 0.89 -0.89 -0.89", "Si -0.53 -1.70 -1.70", "Si 1.70 0.53 -1.70", "Si 1.70 -1.70 0.53", "Si 0.38 2.31 2.31", "Si -2.31 2.31 -0.38", "Si -2.31 -0.38 2.31"]}, "Bader_charges_and_volumes_in_HSE06": "N -2.30 e and 17.4 Å³; As -1.08 e and 29.4 Å³", "elastic_dipole_eV": {"HSE06": [-11.6, -11.6, -11.6, 7.9, -7.9, -7.9], "DD-r²SCAN": [-11.5, -11.5, -11.5, 8.0, -8.0, -8.0], "r²SCAN": [-11.2, -11.2, -11.2, 7.8, -7.8, -7.8]}, "relaxation_volume_Å3": {"HSE06": -18.9, "DD-r²SCAN": -18.6, "r²SCAN": -18.6}, "slopes_of_the_formation_energy": {"meV_per_%_of_biaxial_strain": {"(0 0 1), (0 1 0), (1 0 0)": {"HSE06": 146, "DD-r²SCAN": 146, "r²SCAN": 142}}, "meV_per_%_of_strain_under_uniaxial_stress": {"[1 1 0], [1 0 1], [0 1 -1]": {"HSE06": 152, "DD-r²SCAN": 153, "r²SCAN": 150}, "[1 -1 0], [1 0 -1], [0 1 1]": {"HSE06": -16, "DD-r²SCAN": -17, "r²SCAN": -16}}}}], "agreement_of_the_methods": "Each of the defect's volumes and slopes has 3 methods. Of the 4 that aren't close to zero, they agree on every sign, and their range is a median 2% of the largest size.", "series_in_HSE06": {"hydrostatic_pressure": {"volume_change_%": [-1.5, 0.0, 1.5], "pressure_GPa": [1.52, 0.0, -1.42], "band_gap_eV": [1.109, 1.136, 1.162], "charge_0": {"change_in_formation_energy_meV": [-179, 0, 169], "mean_distance_from_N_to_its_3_nearest_Si_Å": [1.814, 1.822, 1.829], "mean_distance_from_As_to_its_3_nearest_Si_Å": [2.366, 2.375, 2.384]}}, "biaxial_strain_on_(0 0 1)_unless_another_is_named": {"strain_%": [-2.0, -1.0, 0.0, 1.0, 2.0], "stress_GPa": [-3.92, -1.9, 0.0, 1.8, 3.49], "volume_change_per_unit_strain": 1.26, "band_gap_eV": [0.89, 1.015, 1.136, 0.965, 0.8], "charge_0": {"change_in_formation_energy_meV": [-332, -155, 0, 137, 256], "mean_distance_from_N_to_its_3_nearest_Si_Å": [1.81, 1.816, 1.822, 1.828, 1.834], "mean_distance_from_As_to_its_3_nearest_Si_Å": [2.36, 2.367, 2.375, 2.383, 2.392]}}, "uniaxial_stress_along_[1 1 0]_unless_another_is_named": {"strain_%": [-1.0, 0.0, 1.0], "stress_GPa": [-1.76, 0.0, 1.7], "volume_change_per_unit_strain": 0.59, "band_gap_eV": [1.027, 1.136, 1.048], "charge_0": {"direction": ["[1 1 0]", null, "[1 -1 0]"], "change_in_formation_energy_meV": [-154, 0, -21], "mean_distance_from_N_to_its_3_nearest_Si_Å": [1.818, 1.822, 1.823], "mean_distance_from_As_to_its_3_nearest_Si_Å": [2.37, 2.375, 2.377]}}}, "run_times": ["HSE06 relaxation and search for lower states of the perfect supercell, in the DFT code (256 atoms): 48 s on one H200.", "HSE06 relaxation and search for lower states, in the DFT code (256 atoms): 65 s on one H100.", "HSE06 relaxations and searches for lower states under strain of the perfect supercell, in the DFT code, 4 runs (256 atoms): 83 to 147 s each on one H200.", "HSE06 relaxations and searches for lower states under strain, in the DFT code (256 atoms): 392 s on one H200.", "DD-r²SCAN relaxation and search for lower states of the perfect supercell, in the DFT code (256 atoms): 62 s on one H200.", "DD-r²SCAN relaxation and search for lower states, in the DFT code (256 atoms): 77 s on one H200.", "r²SCAN relaxation and search for lower states of the perfect supercell, in the DFT code (256 atoms): 229 s on 16 vCPUs (AMD EPYC).", "r²SCAN relaxation and search for lower states, in the DFT code (256 atoms): 416 s on 16 vCPUs (AMD EPYC)."]}